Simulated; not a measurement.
{"property": "local vibrational modes of a defect", "host": "rock-salt MgO", "formula": "MgO", "defect": "N on a site of O paired with N on a site of O", "symbol": "N_O–N_O", "charge": "+2", "space_group_of_the_host": "Fm-3m", "series": ["Local modes of N on a site of O paired with another defect, in rock-salt MgO", "Local modes of N_O–N_O in rock-salt MgO, by charge", "Local modes of N_O–N_O(+2) across hosts"], "method": "Every value is calculated by DFT, and not measured, in the plane-wave PAW program VASP 6.6.1, and is in the meta-GGA r²SCAN unless it's under another method's name. The cell has 78 sites, on the lattice of r²SCAN in our DFT code, with one mean-value k-point, a cutoff of 500 eV and the PAW files Mg, N_GW_new and O_GW_new. Its charge has a uniform background, and its forces no correction for that. Each run began with a rough one in PBEsol, from neutral atoms, whose mismatch in charge can set off a BRMIX warning there. The form and spin that it starts from were the lowest at this charge in HSE06, in a search of many sites, shapes and spins in our DFT code, on an earlier build, in which this charge is stable for some Fermi levels. That leaves out states whose carrier spreads into the host's bands. Such a search misses a lower form in about 4% of cases. r²SCAN relaxed that start, and moved each light atom (N#2 and N#1) by ±0.02 Å along three axes. The other force constants began as the perfect supercell's in r²SCAN, with guessed springs for new bonds. Those that a local mode needs were then calculated, by further moves along it, until at least 95% of it lay along calculated moves. That analysis is by our own code. To compare methods, the screened hybrid HSE06 and the GGAs PBEsol and RPBE were each set to relax the defect in that cell, and to move it there along the highest of those modes, up to three (only the highest of a degenerate set), allowing for a small change in their shape. All keep that one lattice. Each method's own would change its values. There is no dispersion term, spin–orbit coupling, temperature or zero-point expansion of the lattice.", "lab_check": "For modes of heavier atoms, r²SCAN passed a check against 45 measured lines in semiconductors, with none in an oxide. It found no mode for one. Its harmonic values of the rest were 2.0% off on average and 9% at worst, and its changes between defects in one host were 8% off, with the right sign in 269 of the 270 that were over 3%. HSE06 was about 2% off, and PBEsol and RPBE 3 to 4% too low. Over both H and heavier atoms, 45 isotope shifts were 4.6% off. Most of the measured lines were read in abstracts, reviews and tables, and no mode in a gap of the host's bands was among them.", "known_error": "In 95 defects in oxides, nitrides and other crystals with wide gaps, a cell of about twice this size changed local modes by 0.5% on average and 2.6% at most, but for one that relaxed otherwise. A 2×2×2 k-mesh changed those of about 120 defects by 0.2% on average and 3% at most. Harder PAW files at 950 eV changed 115 defects' modes by 0.5% on average and 7% at most. Moving every atom changed three defects' by at most 0.2%. A mode near a band's edge can count as local in one cell and not in another, and one can be missed if it's weakly localised, above all in a gap, or if it lies mostly on a displaced neighbour. Under 1,000 cm⁻¹ HSE06's values, which come from its forces, are now and then rough. ", "definitions": "A local mode here lies outside the perfect crystal's phonon bands (over 1% above their top, or in a gap and 2.5% clear of them), and has at least 30% of its kinetic energy on the light atoms and their neighbours. The defect's other atoms may have modes of their own, which are given apart, and only where they were calculated and lie over 2% above the bands. The point group is that of the atoms within about 3 Å of the defect, to 0.05 Å. Modes that it makes degenerate are given as one, at their mean, since the cell's shape and its k-points can split them, and can lower the point group too. Wavenumbers are harmonic unless they're called anharmonic, and are for each element's commonest isotope. Whether a mode shows in infrared absorption or Raman scattering isn't calculated. A light atom's force constants and own wavenumbers are with every other atom held, along its three principal axes, and aren't lines of a spectrum. Its quartiles are those of the wavenumbers among which its kinetic energy along that axis is shared once all atoms move. Inside the host's bands these are rough, since they rest mostly on the perfect crystal's force constants, and are no sharp lines. A small v is a vacancy.", "structure_in_r²SCAN": {"shape": "One N lies 0.83 Å from a 6-fold site of O, with 1 N at 1.31 Å and 4 Mg at 2.01 to 2.32 Å. One N lies 0.83 Å from a 6-fold site of O, with 1 N at 1.31 Å and 4 Mg at 2.01 to 2.32 Å. Those two atoms are 1.31 Å apart.", "point_group": "D2h", "atoms_Å": {"N#1": "0.000 0.000 0.000", "N#2": "-0.926 0.000 0.924", "Mg#3": "0.880 -0.003 1.810", "Mg#4": "-1.808 0.003 -0.884", "Mg#5": "0.549 -2.180 -0.553", "Mg#6": "-1.478 2.181 1.479", "Mg#7": "0.549 2.184 -0.555", "Mg#8": "-1.477 -2.184 1.481"}, "largest_force_left_eV/Å": 0.009}, "electrons_in_r²SCAN": {"net_spin_μB": 2, "moments_in_the_atoms'_spheres_μB": {"N#1": 0.63, "N#2": 0.63}, "least_gap_within_one_spin_at_the_k_point_eV": 2.67, "energies_of_other_net_spins_above_it_unrelaxed_eV": {"0 μB, with every electron paired (opposed spins weren't tried, and may lie lower)": 0.8, "4 μB": 5.73}}, "top_of_the_host's_phonon_bands_in_r²SCAN": "703 cm⁻¹, from the force constants of a perfect cell of 160 sites. Those lack the long-range field of the longest longitudinal optical waves, which may lie higher, or in a gap. Without that field a gap among the optical bands can also close, and a mode in it then isn't listed.", "local_modes": [{"r²SCAN_wavenumber_cm⁻¹": 1319, "degeneracy": 1, "lies": "88% above the host's phonon bands", "motion": "It mainly stretches N#1–N#2.", "shares_of_its_kinetic_energy": {"N#1": 0.5, "N#2": 0.5}, "moves_for_a_longest_of_1": {"N#1": "0.71 0.00 -0.71", "N#2": "-0.71 0.00 0.71"}, "changes_of_bonds_with_those_moves": {"N#1–N#2": 2.0, "N#2–Mg#3": 0.35, "N#2–Mg#4": 0.35, "N#2–Mg#6": -0.34, "N#2–Mg#8": -0.34, "N#1–Mg#4": 0.35, "N#1–Mg#3": 0.35, "N#1–Mg#5": -0.34, "N#1–Mg#7": -0.34}, "direction_of_N#2's_move": "0° from a ⟨110⟩ direction", "isotopes_in_r²SCAN": [{"change": "¹⁵N in place of ¹⁴N at N#2 and N#1", "wavenumber_cm⁻¹": 1275, "shift_cm⁻¹": -44.5}], "by_method_cm⁻¹": {"r²SCAN": 1319, "HSE06": 1412, "PBEsol": 1300, "RPBE": 1260}, "methods'_range_as_%_of_their_mean": 11.5}, {"r²SCAN_wavenumber_cm⁻¹": 748, "degeneracy": 1, "lies": "6% above the host's phonon bands", "shares_of_its_kinetic_energy": {"Mg#3": 0.21, "N#2": 0.21, "Mg#4": 0.21, "N#1": 0.2}, "moves_for_a_longest_of_1": {"N#1": "0.69 0.00 0.70", "N#2": "0.71 0.00 0.71", "Mg#3": "-0.53 0.00 -0.55", "Mg#4": "-0.53 0.00 -0.55"}, "changes_of_bonds_with_those_moves": {"N#2–Mg#3": -1.67, "N#2–Mg#4": 1.67, "N#1–Mg#4": 1.65, "N#1–Mg#3": -1.66}, "direction_of_N#2's_move": "0° from a ⟨110⟩ direction", "isotopes_in_r²SCAN": [{"change": "¹⁵N in place of ¹⁴N at N#2 and N#1", "wavenumber_cm⁻¹": 738, "shift_cm⁻¹": -9.8}], "by_method_cm⁻¹": {"r²SCAN": 748, "HSE06": 745, "PBEsol": 734, "RPBE": 744}, "methods'_range_as_%_of_their_mean": 1.8}], "light_atoms_in_r²SCAN": [{"atom": "N#2", "neighbours_Å": {"N#1": 1.308, "Mg#3": 2.011, "Mg#4": 2.012, "Mg#6": 2.316, "Mg#8": 2.321}, "principal_axes": [{"axis": "-0.71 0.00 0.71", "force_constant_eV/Å²": 45.4, "own_wavenumber_cm⁻¹": 939, "quartiles_cm⁻¹": [100, 670, 1320]}, {"axis": "0.71 0.00 0.71", "force_constant_eV/Å²": 19.0, "own_wavenumber_cm⁻¹": 607, "quartiles_cm⁻¹": [620, 640, 640]}, {"axis": "0.00 -1.00 0.00", "force_constant_eV/Å²": 7.66, "own_wavenumber_cm⁻¹": 386, "quartiles_cm⁻¹": [280, 400, 440]}]}, {"atom": "N#1", "neighbours_Å": {"N#2": 1.308, "Mg#4": 2.012, "Mg#3": 2.012, "Mg#5": 2.316, "Mg#7": 2.32}, "principal_axes": [{"axis": "-0.71 0.00 0.71", "force_constant_eV/Å²": 45.4, "own_wavenumber_cm⁻¹": 939, "quartiles_cm⁻¹": [100, 670, 1320]}, {"axis": "0.71 0.00 0.71", "force_constant_eV/Å²": 18.9, "own_wavenumber_cm⁻¹": 606, "quartiles_cm⁻¹": [620, 640, 640]}, {"axis": "0.00 -1.00 0.00", "force_constant_eV/Å²": 7.68, "own_wavenumber_cm⁻¹": 386, "quartiles_cm⁻¹": [280, 400, 440]}]}], "bonds_by_method_Å": {"N#1–N#2": {"r²SCAN": 1.308, "HSE06": 1.293, "PBEsol": 1.311, "RPBE": 1.323}}, "host_crystal": {"primitive_cell_Å": ["2.1019 -2.1019 0.0000", "-2.1019 0.0000 -2.1019", "2.1019 2.1019 0.0000"], "supercell_matrices": {"78 sites": [[-1, 3, 1], [1, 3, 4], [4, 3, 2]]}}, "run_times": ["r²SCAN relaxation, force constants and local modes, in VASP, in the small cell (78 atoms): 2,372 s on 16 vCPUs (AMD EPYC).", "HSE06 relaxation and displacements, in VASP, in the small cell (78 atoms): 1,522 s on 32 vCPUs (Intel Xeon).", "PBEsol relaxation and displacements, in VASP, in the small cell (78 atoms): 428 s on 16 vCPUs (AMD EPYC).", "RPBE relaxation and displacements, in VASP, in the small cell (78 atoms): 333 s on 16 vCPUs (AMD EPYC).", "r²SCAN single point at another spin, in VASP, in the small cell, 2 runs (78 atoms): 73 to 103 s each on 16 vCPUs (AMD EPYC)."]}